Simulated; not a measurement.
{"material": "P6₃mc InN(11-20) on C2/c V₂Se₉(110)", "family": "junctions of semiconductors and insulators", "design": {"substrate": "V2Se9", "film": "InN", "fit": 1}, "method": "One abrupt interface between two stoichiometric slabs in vacuum, at 0 K, with the film strained to the substrate. Indices are on the axes of each space group's standard setting. Each crystal was relaxed beforehand in r²SCAN+rVV10 in VASP. The learned potential PET-MAD ranked its faces and endings, and with D3 chose the arrangement, and but for magnetic metals and some other magnets set the film's thinning and inner displacements and each slab's far face, which DFT holds as they are. r²SCAN+rVV10 in our DFT code (PAW, 480 eV, dipole correction) relaxed up to 6 Å on each side of the interface, and the same atoms of each slab alone, for up to three pairs of endings. The values are those of the pair with the highest work of separation less the cost of its two cuts, which is the potential's less what the bare slabs gain in DFT. Band edges are those of the unstrained bulk crystals in HSE06, plus any spin–orbit shift from r²SCAN in VASP, lined up by the atoms' potentials in each slab's middle, and followed to the interface along any field there.", "check_against_measurements": {"summary": "The valence offsets were compared with published measurements on 103 pairs, whatever face was measured, and the conduction offsets on 40, many of them derived from measured gaps. They were 0.91 and 0.93 eV off (root mean square). Half of the valence offsets were within 0.38 eV, but 19 missed by over 1 eV, and the worst by 3.9 eV. Sorted afterwards, those with a face that is said to be made neutral by a partly filled plane, or with a warning of a field, did no better than predicting no change, and those with a gap of over 6 eV were about 1.2 eV off. The work and the dipole are unchecked. About a fifth of the library was added after this comparison: most of its magnets, ordered alloys and semimetals, every crystal of over 24 atoms, and those with Pr, Nd or a noble gas.", "properties": {"valence offset": {"bar": "missed, with a mean error in a change of 0.92 eV, against a bar of 0.35 and 1.76 for predicting no change", "least_change_taken_as_resolved": "0.95 eV"}, "conduction offset": {"bar": "missed, with a mean error in a change of 0.70 eV, against a bar of 0.35 and 1.42 for predicting no change", "least_change_taken_as_resolved": "0.95 eV"}}}, "warnings": ["Nothing tests how far the two crystals would react in time, or whether this interface could be grown. Other faces, endings or oxygen contents can give very different values."], "caution": "Some of these results are doubtful; see the notes after them.", "substrate": {"formula": "V2Se9", "space_group": "C2/c", "lattice_lengths_A": [10.542, 12.554, 8.15], "face": "(110)", "cells_in_the_ending": 1, "outer_planes_before_relaxing": "Se, Se at 0.7 Å, VSe at 1.1 Å, Se₄ at 2.4 Å (the cut goes through a plane of Se₂, and leaves it partly filled, with Se)", "on_the_relaxed_bare_face": "each element's outermost atom lies at a depth of 0.0 Å for Se and 1.7 Å for V", "hse06_gap_eV": 1.53, "r2scan_rvv10_gap_without_spin_orbit_coupling_eV": 0.8, "spin_orbit_coupling_included": true, "bare_ionisation_energy_eV": 5.75, "bare_electron_affinity_eV": 4.22}, "film": {"formula": "InN", "space_group": "P6_3mc", "lattice_lengths_A": [3.54, 3.54, 5.723], "face": "(11-20)", "cells_in_the_ending": 1, "outer_planes_before_relaxing": "In₂N₂, In₂N₂ at 1.8 Å", "on_the_relaxed_bare_face": "each element's outermost atom lies at a depth of 0.0 Å for N and 0.2 Å for In", "note": "The lattice lengths are the unstrained crystal's, and the bare levels the strained film's.", "hse06_gap_eV": 0.68, "r2scan_rvv10_gap_without_spin_orbit_coupling_eV": 0.04, "spin_orbit_coupling_included": true, "bare_ionisation_energy_eV": 5.88, "bare_electron_affinity_eV": 5.19}, "fit": "2 cells of InN(11-20) on 1 of V₂Se₉(110), with [1-10-1] along [001], in 66.6 Å² and 170 atoms; the film is strained by −2.3% and −2.8% in the plane and +2.6% along its normal", "values": {"valence_offset_eV": -0.39, "conduction_offset_eV": -1.24, "work_of_separation_J_per_m2": 1.11, "shortest_distance_across_A": 1.8, "interface_dipole_eV": -0.26, "alignment": "staggered (type II), with the lower conduction edge in InN and the higher valence edge in V₂Se₉"}, "standard_errors": {"valence_offset_eV": 0.2, "conduction_offset_eV": 0.2, "interface_dipole_eV": 0.2}, "definitions": {"valence_offset_eV": "The film's valence edge less the substrate's.", "conduction_offset_eV": "The film's conduction edge less the substrate's.", "work_of_separation_J_per_m2": "The energy to part the interface into two relaxed slabs, with the film still strained.", "shortest_distance_across_A": "The shortest distance between an atom of the substrate and one of the film.", "interface_dipole_eV": "How far joining raises the film's levels against the substrate's, from where a common vacuum level puts them.", "standard_errors": "Rough allowances for tied endings, a field in a slab, charge in r²SCAN's bands or a semimetal's gap on the k-mesh. They aren't statistical, and leave out the method's own error."}, "search": ["the learned potential PET-MAD, with D3's dispersion, relaxed 32 placings, and has a work of separation of 1.06 J/m² for this one", "V₂Se₉ ends, before relaxing and in one cell of its face, in Se, Se at 0.7 Å, VSe at 1.1 Å, Se₄ at 2.4 Å (the cut goes through a plane of Se₂, and leaves it partly filled, with Se)", "InN ends, before relaxing and in one cell of its face, in In₂N₂, In₂N₂ at 1.8 Å"], "other_endings": [], "bonding": "shortest distance across 1.80 Å (N–V, the film's atom first); contacts within 1.17 times their covalent radii and 0.7 Å of both atoms' shortest: N–V 1.5 per nm² at 1.80 Å, N–Se 1.5 per nm² at 1.87 Å, In–Se 4.5 per nm² at 2.59–3.04 Å", "structure": {"cell_A": [[8.15, 0.0, 0.0], [-0.555, 8.178, 0.0], [0.0, 0.0, 60.48]], "symbols": "Se Se V Se Se Se Se Se V Se Se Se Se V Se Se Se Se Se V Se Se Se Se V Se Se Se Se Se V Se Se Se Se V Se Se Se Se Se V Se Se Se Se V Se Se Se Se Se V Se Se Se Se V Se Se Se Se Se V Se Se In In N N In In N N In In N N In In N N In In N N In In N N In In N N In In N N In In N N In In N N In In N N In In N N In In N N In In N N In In N N In In N N In In N N In In N N In In N N In In N N In In N N In In N N In In N N In In N N In In N N In In N N", "substrate_atoms": 66, "positions_from_the_learned_potential_A": [[5.01, 5.8, 6.86], [3.11, 3.16, 7.7], [5.43, 4.1, 8.52], [7.03, 5.81, 7.97], [1.71, 4.21, 9.28], [5.54, 1.68, 8.86], [2.64, 7.87, 9.44], [1.18, 0.81, 9.41], [3.16, 2.19, 10.04], [7.37, 3.02, 9.67], [4.41, 4.62, 10.48], [0.35, 6.11, 11.54], [6.15, 7.09, 11.55], [2.14, 0.2, 11.65], [4.25, 1.51, 12.19], [2.25, 2.63, 12.35], [7.84, 0.73, 12.5], [2.79, 6.32, 12.5], [6.31, 4.3, 13.67], [7.31, 6.61, 13.77], [1.61, 7.54, 14.14], [0.14, 4.53, 14.82], [5.24, 7.46, 14.92], [3.77, 4.44, 15.6], [6.21, 5.37, 15.96], [7.22, 7.68, 16.07], [2.58, 5.66, 17.23], [6.24, 3.07, 17.24], [3.7, 1.15, 17.44], [1.72, 2.32, 17.46], [3.79, 3.6, 18.09], [7.42, 4.9, 18.14], [5.0, 5.89, 18.2], [0.93, 7.55, 19.58], [7.21, 0.36, 19.64], [2.69, 1.66, 19.69], [4.77, 2.94, 20.32], [2.79, 4.11, 20.34], [0.25, 2.19, 20.55], [3.35, 7.78, 20.55], [6.86, 5.75, 21.72], [-0.28, 8.07, 21.82], [2.72, 0.82, 22.18], [0.69, 5.98, 22.87], [6.35, 0.74, 22.96], [4.32, 5.9, 23.65], [6.77, 6.83, 24.01], [0.18, 0.96, 24.11], [3.17, 7.12, 25.27], [6.8, 4.56, 25.26], [4.28, 2.6, 25.56], [2.3, 3.74, 25.57], [4.38, 5.05, 26.14], [-0.2, 6.37, 26.2], [5.6, 7.33, 26.23], [2.03, 0.88, 27.85], [7.26, 2.29, 27.92], [3.2, 3.15, 27.81], [5.3, 4.32, 28.45], [3.36, 5.62, 28.34], [0.65, 3.99, 28.47], [4.25, 0.81, 28.51], [7.02, 7.87, 29.65], [0.62, 2.02, 29.88], [2.84, 2.8, 30.32], [0.92, 6.88, 30.34], [6.89, 1.02, 53.37], [3.79, 0.11, 53.37], [4.11, 6.42, 53.62], [4.97, 1.77, 53.62], [4.74, 2.85, 51.78], [5.19, 6.25, 51.79], [2.43, 0.3, 51.74], [6.62, 7.86, 51.74], [6.93, 0.8, 49.91], [3.57, 0.13, 49.91], [4.06, 6.44, 49.95], [5.0, 1.73, 49.95], [4.76, 2.83, 48.12], [5.18, 6.27, 48.12], [2.43, 0.31, 48.12], [6.63, 7.85, 48.12], [6.93, 0.79, 46.31], [3.56, 0.13, 46.31], [4.05, 6.44, 46.31], [5.01, 1.72, 46.31], [4.76, 2.83, 44.49], [5.18, 6.27, 44.49], [2.43, 0.31, 44.49], [6.63, 7.85, 44.49], [6.93, 0.79, 42.67], [3.56, 0.13, 42.67], [4.05, 6.44, 42.67], [5.01, 1.72, 42.67], [4.76, 2.83, 40.86], [5.18, 6.27, 40.86], [2.43, 0.31, 40.86], [6.63, 7.85, 40.86], [6.93, 0.79, 39.04], [3.56, 0.13, 39.04], [4.05, 6.44, 39.04], [5.01, 1.72, 39.04], [4.76, 2.83, 37.22], [5.18, 6.27, 37.22], [2.43, 0.31, 37.22], [6.63, 7.85, 37.22], [6.93, 0.8, 35.44], [3.54, 0.14, 35.39], [4.04, 6.46, 35.42], [5.01, 1.71, 35.43], [4.75, 2.83, 33.64], [5.14, 6.28, 33.6], [2.44, 0.35, 33.51], [6.69, 7.79, 33.67], [6.81, 0.69, 31.94], [3.68, 0.25, 31.7], [4.06, 6.53, 31.79], [5.12, 1.82, 31.84], [2.54, 5.11, 53.37], [7.58, 4.2, 53.37], [0.31, 2.33, 53.62], [0.62, 5.86, 53.62], [0.39, 6.94, 51.78], [1.4, 2.16, 51.79], [6.23, 4.39, 51.74], [2.82, 3.77, 51.74], [2.58, 4.89, 49.91], [7.37, 4.22, 49.91], [0.27, 2.36, 49.95], [0.65, 5.82, 49.95], [0.4, 6.92, 48.12], [1.38, 2.18, 48.12], [6.23, 4.4, 48.12], [2.83, 3.76, 48.12], [2.58, 4.88, 46.31], [7.35, 4.22, 46.31], [0.25, 2.36, 46.31], [0.66, 5.81, 46.31], [0.4, 6.92, 44.49], [1.38, 2.18, 44.49], [6.23, 4.4, 44.49], [2.83, 3.76, 44.49], [2.58, 4.88, 42.67], [7.35, 4.22, 42.67], [0.25, 2.36, 42.67], [0.66, 5.81, 42.67], [0.4, 6.92, 40.86], [1.38, 2.18, 40.86], [6.23, 4.4, 40.86], [2.83, 3.76, 40.86], [2.58, 4.88, 39.04], [7.35, 4.22, 39.04], [0.25, 2.36, 39.04], [0.66, 5.81, 39.04], [0.4, 6.92, 37.22], [1.38, 2.18, 37.22], [6.23, 4.4, 37.22], [2.83, 3.76, 37.22], [2.59, 4.89, 35.45], [7.35, 4.23, 35.41], [0.25, 2.36, 35.37], [0.66, 5.8, 35.41], [0.46, 6.93, 33.63], [1.38, 2.19, 33.57], [6.23, 4.42, 33.56], [2.81, 3.77, 33.63], [2.76, 4.93, 31.84], [7.17, 4.17, 31.68], [0.19, 2.32, 31.61], [0.6, 5.74, 31.77]], "relaxed_positions_A": [[5.01, 5.8, 6.86], [3.11, 3.16, 7.7], [5.43, 4.1, 8.52], [7.03, 5.81, 7.97], [1.71, 4.21, 9.28], [5.54, 1.68, 8.86], [2.64, 7.87, 9.44], [1.18, 0.81, 9.41], [3.16, 2.19, 10.04], [7.37, 3.02, 9.67], [4.41, 4.62, 10.48], [0.35, 6.11, 11.54], [6.15, 7.09, 11.55], [2.14, 0.2, 11.65], [4.25, 1.51, 12.19], [2.25, 2.63, 12.35], [7.84, 0.73, 12.5], [2.79, 6.32, 12.5], [6.31, 4.3, 13.67], [7.31, 6.61, 13.77], [1.61, 7.54, 14.14], [0.14, 4.53, 14.82], [5.24, 7.46, 14.92], [3.77, 4.44, 15.6], [6.21, 5.37, 15.96], [7.22, 7.68, 16.07], [2.58, 5.66, 17.23], [6.24, 3.07, 17.24], [3.7, 1.15, 17.44], [1.72, 2.32, 17.46], [3.79, 3.6, 18.09], [7.42, 4.9, 18.14], [5.0, 5.89, 18.2], [0.93, 7.55, 19.58], [7.21, 0.36, 19.64], [2.69, 1.66, 19.69], [4.77, 2.94, 20.32], [2.79, 4.11, 20.34], [0.25, 2.19, 20.55], [3.35, 7.78, 20.55], [6.86, 5.75, 21.72], [-0.28, 8.07, 21.82], [2.72, 0.82, 22.18], [0.69, 5.98, 22.87], [6.35, 0.74, 22.96], [4.32, 5.9, 23.65], [6.77, 6.83, 24.01], [0.18, 0.96, 24.11], [3.18, 7.1, 25.33], [6.82, 4.54, 25.26], [4.27, 2.57, 25.61], [2.31, 3.75, 25.55], [4.4, 5.03, 26.15], [-0.14, 6.37, 26.15], [5.6, 7.32, 26.24], [2.01, 0.83, 27.88], [7.34, 2.24, 27.88], [3.17, 3.12, 27.84], [5.33, 4.24, 28.44], [3.43, 5.61, 28.35], [0.67, 3.99, 28.46], [4.25, 0.82, 28.53], [6.98, 7.78, 29.7], [0.67, 2.04, 29.88], [2.87, 2.83, 30.35], [0.95, 6.93, 30.35], [6.89, 1.04, 53.39], [3.79, 0.13, 53.39], [4.11, 6.44, 53.64], [4.97, 1.8, 53.64], [4.74, 2.87, 51.81], [5.19, 6.28, 51.81], [2.43, 0.33, 51.76], [6.62, 7.88, 51.76], [6.93, 0.83, 49.94], [3.57, 0.15, 49.94], [4.06, 6.47, 49.97], [5.0, 1.75, 49.97], [4.76, 2.86, 48.15], [5.18, 6.29, 48.15], [2.43, 0.33, 48.15], [6.63, 7.87, 48.15], [6.93, 0.81, 46.33], [3.56, 0.16, 46.33], [4.05, 6.47, 46.33], [5.01, 1.74, 46.33], [4.76, 2.86, 44.51], [5.18, 6.29, 44.51], [2.43, 0.33, 44.51], [6.63, 7.87, 44.51], [6.93, 0.81, 42.7], [3.56, 0.16, 42.7], [4.05, 6.47, 42.7], [5.01, 1.74, 42.7], [4.76, 2.86, 40.88], [5.18, 6.29, 40.88], [2.43, 0.33, 40.88], [6.63, 7.87, 40.88], [6.93, 0.81, 39.06], [3.56, 0.16, 39.06], [4.05, 6.47, 39.06], [5.01, 1.74, 39.06], [4.76, 2.86, 37.25], [5.18, 6.29, 37.25], [2.43, 0.33, 37.25], [6.63, 7.87, 37.25], [6.93, 0.82, 35.46], [3.54, 0.16, 35.4], [4.04, 6.48, 35.45], [5.0, 1.73, 35.46], [4.75, 2.86, 33.65], [5.17, 6.3, 33.62], [2.42, 0.36, 33.54], [6.68, 7.83, 33.69], [6.82, 0.72, 31.93], [3.66, 0.24, 31.73], [4.06, 6.54, 31.84], [5.09, 1.81, 31.89], [2.54, 5.13, 53.39], [7.58, 4.22, 53.39], [0.31, 2.35, 53.64], [0.62, 5.89, 53.64], [0.39, 6.96, 51.81], [1.4, 2.19, 51.81], [6.23, 4.42, 51.76], [2.82, 3.79, 51.76], [2.58, 4.91, 49.94], [7.37, 4.24, 49.94], [0.27, 2.38, 49.97], [0.65, 5.84, 49.97], [0.4, 6.95, 48.15], [1.38, 2.2, 48.15], [6.23, 4.42, 48.15], [2.83, 3.79, 48.15], [2.58, 4.9, 46.33], [7.35, 4.25, 46.33], [0.25, 2.38, 46.33], [0.66, 5.83, 46.33], [0.4, 6.95, 44.51], [1.38, 2.2, 44.51], [6.23, 4.42, 44.51], [2.83, 3.79, 44.51], [2.58, 4.9, 42.7], [7.35, 4.25, 42.7], [0.25, 2.38, 42.7], [0.66, 5.83, 42.7], [0.4, 6.95, 40.88], [1.38, 2.2, 40.88], [6.23, 4.42, 40.88], [2.83, 3.79, 40.88], [2.58, 4.9, 39.06], [7.35, 4.25, 39.06], [0.25, 2.38, 39.06], [0.66, 5.83, 39.06], [0.4, 6.95, 37.25], [1.38, 2.2, 37.25], [6.23, 4.42, 37.25], [2.83, 3.79, 37.25], [2.58, 4.91, 35.46], [7.35, 4.25, 35.42], [0.25, 2.38, 35.4], [0.66, 5.83, 35.44], [0.45, 6.94, 33.63], [1.36, 2.2, 33.57], [6.25, 4.43, 33.57], [2.79, 3.78, 33.66], [2.72, 4.95, 31.87], [7.12, 4.23, 31.61], [0.2, 2.31, 31.6], [0.63, 5.76, 31.77]], "largest_force_eV_per_A": 0.052}, "notes_on_the_results": {"warnings": ["The slab of V₂Se₉ carries a field, by which its levels are put 0.23 eV lower at the interface than in its middle. The values are less sure for that.", "Alone, the slab of V₂Se₉ has states deep in its gap, as a face that isn't fully reconstructed does. Its bare levels, the dipole and the work may therefore be far from a real surface's, and so may the line-up where the crystals hardly bond.", "r²SCAN all but closes InN's gap, so its edges are less sure.", "In r²SCAN's narrower gaps the two crystals' bands overlap, so charge that passes between them may make the offsets too small.", "The crystals have begun to react or mix, and the values include that. These atoms have lost at least half of their shortest bonds to their own crystal, and are bonded to the other: 1 Se of V₂Se₉ (from V to N)."]}, "run_times": ["structure search with the learned potential PET-MAD and D3 (170 atoms): 374 s on 16 vCPUs (AMD EPYC).", "r²SCAN+rVV10 potentials and edges of a bulk crystal in our DFT code, 2 runs (4 to 22 atoms): 4 to 25 s each on 16 vCPUs (AMD EPYC, Intel Xeon).", "HSE06 band edges of a bulk crystal in our DFT code (22 atoms): 12 s on 60 vCPUs (AMD EPYC).", "HSE06 band edges of a bulk crystal in our DFT code (4 atoms): 6 s on 16 vCPUs (AMD EPYC).", "r²SCAN+rVV10 relaxation of a slab in our DFT code, 3 runs (66 to 170 atoms): 92 to 980 s each on 16 vCPUs (AMD EPYC, Intel Xeon).", "r²SCAN+rVV10 single point of a slab in our DFT code (170 atoms): 388 s on 60 vCPUs (Intel Xeon).", "r²SCAN+rVV10 single point of a slab in our DFT code, 2 runs (66 to 104 atoms): 68 to 77 s each on 16 vCPUs (AMD EPYC)."]}